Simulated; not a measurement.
{"formula": "Ca2Te3O8", "space_group": "P-1", "property": "Bader charges", "method": {"name": "r²SCAN, with Bader's analysis of the density", "program": "our DFT code", "known_error": "In our tests on over 100 crystals, our DFT code's and VASP's mean charges of an element differed by 0.01 e in the median, and by about 0.3 e at most, in perchlorates, where our DFT code's match a calculation with all the electrons."}, "notes": ["Sites are numbered by element in the order of the structure's list, and are given only where an element's atoms differ by 0.05 e or more.", "A Bader charge is not an oxidation state: in a salt it's usually smaller, and in an alloy it also counts how the atoms share the space.", "Our own script averages the atoms' charges, and gives any maximum of the density on a bond between two like atoms of a non-metal or metalloid to those atoms.", "The values leave out spin–orbit coupling.", "The remaining notes are on the crystal's structure and ground state.", "The gap in r²SCAN is typically 20 to 30% too narrow, by our tests."], "caution": "The crystal's structure or ground state is in some doubt; see the notes after the results.", "structure": {"cell": {"a": 5.566, "b": 8.697, "c": 8.856, "alpha": 90.56, "beta": 98.06, "gamma": 97.59}, "sites": [["Ca", "2i", 0.2238, 0.3495, 0.0379], ["Ca", "2i", 0.2584, 0.5283, 0.6435], ["Te", "2i", 0.2495, 0.1821, 0.4279], ["Te", "2i", 0.3068, 0.931, 0.8402], ["Te", "2i", 0.3165, 0.7063, 0.2247], ["O", "2i", 0.0075, 0.0402, 0.2858], ["O", "2i", 0.0307, 0.566, 0.1845], ["O", "2i", 0.0411, 0.3217, 0.4706], ["O", "2i", 0.1796, 0.7559, 0.9358], ["O", "2i", 0.3081, 0.0921, 0.982], ["O", "2i", 0.3985, 0.2848, 0.2756], ["O", "2i", 0.4465, 0.6446, 0.4244], ["O", "2i", 0.4882, 0.4187, 0.8613]], "relaxed_in": "r²SCAN", "starting_structure": "a guess, made by putting other elements into another crystal's structure, and relaxing or resizing it with learned potentials"}, "values": {"mean_charges_e": {"Ca": 1.65, "Te": 2.31, "O": -1.28}, "charges_of_unlike_sites_e": {"O1": -1.26, "O2": -1.29, "O3": -1.29, "O4": -1.26, "O5": -1.25, "O6": -1.29, "O7": -1.29, "O8": -1.31}, "mean_basin_volumes_Å3": {"Ca": 11.9, "Te": 20.0, "O": 15.8}}, "ground_state": {"method": "r²SCAN", "program": "our DFT code", "energy_above_hull_meV_per_atom": 18, "magnetic_order": "none"}, "notes_on_the_results": {"notes": ["The remaining notes are on the crystal's structure and ground state.", "Another structure of this formula, one built by analogy with a form of Pb₂Te₃O₈, in space group Cmcm, lies 14 meV per atom below the crystal."]}, "run_times": {"this_property": ["Our DFT code, r²SCAN single point with Bader charges (26 atoms, 108 k-points): 24 s on 16 vCPUs (AMD EPYC)."]}}